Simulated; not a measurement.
{"material": "amorphous Si₄₃Y₃₄Al₂₃ oxide", "family": "silicate, aluminate and oxynitride glasses", "design": {"Al": 23, "Mg": 0, "Sr": 0, "La": 0, "Y": 34, "Sc": 0, "Ta": 0, "Ti": 0, "nitrogen": 0}, "nominal_atomic_percent": {"Si": 15.84, "Y": 12.52, "Al": 8.47, "O": 63.17}, "method": "One small cell of this glass, which a learned potential quenched from the melt. r²SCAN in the DFT code relaxed the atoms without spin, in a cell whose volume the potential had set, and HSE06 was run on the result. A gap lies between a cell's highest filled and lowest empty levels at Γ, so tail and defect states count. The formation energy is from the elements' crystals and O₂ and N₂ molecules, with no correction. The quench is many orders of magnitude faster than any real melt's, and the glass has no hydrogen or pores, so a deposited film may be denser or lighter. This composition may crystallise or unmix when it is really melted.", "check_against_measurements": "None of these values has been checked against measurements.", "atoms_in_the_cell": {"Al": 8, "O": 51, "Si": 12, "Y": 10}, "shows_crystalline_order": false, "formation_energy_ev_per_atom": -3.271, "r2scan_gap_ev": 4.945, "hse06_gap_ev": 6.019, "relaxation": {"converged": true, "steps": 8, "energy_change_ev": -0.09, "largest_force_left_ev_per_angstrom": 0.027}, "structure_from_the_learned_potential": {"cubic_cell_side_angstrom": 10.269, "positions_angstrom": {"Al": [[7.948, 6.298, 6.798], [0.252, 1.345, 7.918], [0.729, 6.628, 6.929], [2.243, 3.842, 7.531], [5.081, 10.058, 2.78], [3.097, 0.604, 1.346], [9.452, 6.579, 4.366], [8.975, 9.185, 2.71]], "O": [[3.303, 9.452, 5.84], [2.363, 2.085, 0.936], [6.564, 3.76, 4.093], [8.681, 2.41, 2.392], [9.45, 6.274, 7.697], [4.37, 1.102, 8.878], [5.401, 9.155, 4.364], [3.226, 0.097, 3.051], [7.375, 8.93, 2.148], [4.769, 7.248, 6.137], [2.235, 3.54, 5.823], [1.299, 8.244, 7.098], [1.672, 4.359, 2.808], [4.821, 0.711, 1.192], [5.711, 3.36, 1.753], [3.904, 3.408, 8.056], [5.198, 1.639, 6.291], [10.184, 9.797, 1.48], [2.313, 9.444, 0.664], [8.638, 2.507, 5.041], [5.875, 1.255, 3.574], [6.582, 7.582, 0.025], [0.58, 1.744, 3.515], [1.065, 9.443, 4.638], [0.719, 6.177, 5.222], [6.524, 6.638, 7.929], [7.741, 4.614, 6.373], [0.683, 7.946, 9.7], [4.923, 5.48, 9.844], [8.761, 1.324, 7.592], [6.233, 9.218, 7.246], [0.475, 0.488, 9.462], [3.278, 7.37, 4.082], [1.833, 5.571, 7.863], [8.656, 0.187, 3.943], [6.684, 6.274, 2.284], [6.459, 2.574, 8.441], [1.334, 0.679, 6.69], [1.839, 6.652, 1.542], [0.84, 2.998, 8.238], [3.965, 3.141, 3.792], [2.387, 4.693, 0.151], [7.396, 0.416, 9.722], [10.17, 4.606, 0.924], [8.771, 2.7, 9.82], [4.364, 8.024, 8.68], [7.64, 5.198, 9.894], [8.803, 4.957, 3.896], [4.959, 8.484, 1.769], [8.258, 7.287, 5.437], [9.821, 7.704, 3.089]], "Si": [[6.408, 7.719, 1.696], [1.415, 5.087, 1.42], [9.256, 1.702, 3.741], [5.466, 2.823, 3.287], [0.743, 9.397, 0.056], [5.424, 7.864, 7.479], [7.946, 3.998, 4.92], [4.97, 2.134, 7.792], [6.362, 6.108, 9.568], [7.821, 1.713, 8.905], [1.654, 9.436, 6.114], [4.185, 8.308, 5.033]], "Y": [[9.674, 4.591, 9.047], [2.703, 6.848, 9.652], [2.681, 5.11, 4.436], [2.453, 1.641, 4.66], [7.751, 4.427, 1.806], [6.789, 0.324, 5.545], [5.527, 9.748, 9.792], [0.174, 2.073, 1.041], [1.743, 8.435, 2.835], [4.134, 3.306, 0.14]]}}, "structure_relaxed_by_dft": {"cubic_cell_side_angstrom": 10.269, "positions_angstrom": {"Al": [[7.946, 6.282, 6.794], [0.252, 1.352, 7.924], [0.72, 6.637, 6.921], [2.245, 3.838, 7.529], [5.073, 10.063, 2.783], [3.077, 0.578, 1.345], [9.447, 6.568, 4.371], [8.967, 9.166, 2.685]], "O": [[3.314, 9.468, 5.883], [2.336, 2.057, 0.932], [6.545, 3.783, 4.057], [8.617, 2.368, 2.35], [9.449, 6.235, 7.683], [4.448, 1.201, 8.911], [5.391, 9.161, 4.375], [3.211, 0.08, 3.052], [7.365, 8.941, 2.116], [4.774, 7.254, 6.139], [2.198, 3.523, 5.821], [1.28, 8.258, 7.085], [1.735, 4.319, 2.832], [4.798, 0.722, 1.195], [5.68, 3.342, 1.75], [3.928, 3.446, 8.011], [5.283, 1.671, 6.303], [10.189, 9.775, 1.468], [2.302, 9.418, 0.654], [8.581, 2.481, 5.006], [5.89, 1.246, 3.565], [6.58, 7.594, 0.02], [0.523, 1.745, 3.448], [1.099, 9.491, 4.633], [0.732, 6.187, 5.207], [6.529, 6.638, 7.933], [7.713, 4.606, 6.353], [0.69, 7.894, 9.712], [4.932, 5.483, 9.859], [8.764, 1.359, 7.59], [6.233, 9.23, 7.274], [0.449, 0.448, 9.453], [3.261, 7.389, 4.114], [1.828, 5.576, 7.866], [8.659, 0.158, 3.933], [6.685, 6.282, 2.281], [6.501, 2.677, 8.428], [1.339, 0.698, 6.693], [1.868, 6.613, 1.569], [0.856, 2.998, 8.273], [3.966, 3.098, 3.816], [2.381, 4.664, 0.139], [7.389, 0.5, 9.708], [10.201, 4.567, 0.995], [8.805, 2.735, 9.803], [4.367, 8.035, 8.688], [7.654, 5.211, 9.915], [8.799, 4.943, 3.894], [4.959, 8.491, 1.775], [8.264, 7.271, 5.443], [9.816, 7.693, 3.091]], "Si": [[6.398, 7.718, 1.689], [1.456, 5.044, 1.448], [9.196, 1.686, 3.705], [5.458, 2.806, 3.288], [0.74, 9.356, 0.038], [5.425, 7.869, 7.487], [7.922, 3.991, 4.905], [5.03, 2.206, 7.784], [6.371, 6.12, 9.577], [7.83, 1.781, 8.885], [1.664, 9.454, 6.122], [4.172, 8.329, 5.056]], "Y": [[9.728, 4.63, 9.104], [2.744, 6.82, 9.675], [2.696, 5.117, 4.468], [2.381, 1.63, 4.61], [7.71, 4.425, 1.821], [6.791, 0.315, 5.555], [5.56, 9.78, 9.798], [0.134, 2.031, 1.026], [1.733, 8.428, 2.846], [4.134, 3.233, 0.126]]}}, "run_times": ["a learned potential's quench at 7 K/ps in LAMMPS, 4 melts to a run, 4 runs (399 to 402 atoms): 2,624 to 2,723 s each on 4 vCPUs (Intel Xeon).", "a learned potential's quench of 6 small cells in LAMMPS (79 atoms): 303 s on 4 vCPUs (AMD EPYC).", "r²SCAN relaxation, 6 runs (79 to 81 atoms): 20 to 76 s each on 16 vCPUs (AMD EPYC, Intel Xeon).", "r²SCAN single point, 6 runs (79 to 81 atoms): 6 to 21 s each on 16 vCPUs (AMD EPYC, Intel Xeon).", "HSE06 single point, 6 runs (79 to 81 atoms): 15 to 29 s each on 16 vCPUs (AMD EPYC, Intel Xeon)."]}